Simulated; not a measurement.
{"material": "amorphous As₁₅S₈₅", "family": "chalcogenide glasses", "design": {"Ge": 0, "As": 15, "Sb": 0, "Si": 0, "Ga": 0, "chalcogens": {"S": 100}}, "nominal_atomic_percent": {"As": 15, "S": 85.0}, "method": "One small cell of this glass, which a learned potential quenched from the melt. r²SCAN-D3 in the DFT code relaxed the atoms without spin, in a cell whose volume the potential had set, and HSE06 was run on the result. A gap lies between a cell's highest filled and lowest empty levels at Γ. The gap without tail states leaves about four orbitals per hundred atoms out of each band. The formation energy is from the elements' crystals, with no correction. The quench is many orders of magnitude faster than any real melt's, and the glass has no hydrogen or pores, so a deposited film may be denser or lighter. This composition may crystallise or unmix when it is really melted. In tests r²SCAN-D3 lowered the potential's resting cells by 20 to 75 meV/atom, so the potential's structures are approximate.", "check_against_measurements": "None of these values has been checked against measurements.", "atoms_in_the_cell": {"As": 12, "S": 68}, "shows_crystalline_order": false, "formation_energy_ev_per_atom": 0.032, "r2scan_gap_ev": 1.459, "r2scan_gap_without_tail_states_ev": 2.307, "hse06_gap_ev": 2.208, "hse06_gap_without_tail_states_ev": 3.058, "relaxation": {"converged": true, "steps": 36, "energy_change_ev": -3.311, "largest_force_left_ev_per_angstrom": 0.044}, "structure_from_the_learned_potential": {"cubic_cell_side_angstrom": 13.026, "positions_angstrom": {"As": [[4.298, 4.596, 3.743], [3.418, 0.474, 5.468], [1.519, 4.186, 12.313], [0.757, 5.3, 5.381], [7.479, 8.218, 4.367], [3.946, 9.627, 9.7], [0.12, 1.548, 4.4], [7.583, 10.826, 8.435], [10.85, 0.811, 12.086], [6.101, 7.129, 9.097], [12.05, 3.048, 1.446], [7.846, 10.79, 12.909]], "S": [[8.718, 4.147, 9.841], [6.229, 0.629, 9.739], [6.384, 2.29, 2.444], [3.615, 3.91, 5.836], [11.801, 6.38, 5.619], [5.5, 4.24, 0.085], [1.216, 6.169, 11.231], [5.343, 12.426, 4.849], [10.496, 4.55, 8.941], [5.276, 7.769, 7.035], [7.399, 4.129, 8.217], [12.402, 11.412, 0.908], [0.067, 1.222, 11.827], [5.792, 9.775, 13.013], [3.213, 3.51, 10.953], [9.816, 9.645, 2.44], [2.937, 1.727, 2.573], [6.877, 12.856, 12.828], [10.521, 1.383, 1.221], [8.192, 10.893, 2.171], [11.398, 0.054, 4.28], [11.083, 11.538, 12.404], [8.466, 10.761, 6.323], [4.506, 2.629, 12.265], [6.292, 7.923, 0.671], [1.681, 9.433, 9.368], [9.095, 8.006, 11.984], [3.266, 12.594, 7.582], [0.986, 11.194, 10.18], [8.302, 3.13, 4.977], [7.187, 0.014, 8.059], [1.868, 10.234, 5.106], [4.866, 10.621, 3.963], [3.482, 6.729, 3.985], [12.642, 7.459, 7.177], [12.982, 10.211, 4.377], [10.591, 9.454, 9.465], [8.017, 1.721, 3.52], [9.108, 7.755, 2.849], [12.004, 11.591, 5.547], [7.12, 6.077, 5.101], [12.848, 2.908, 7.522], [12.286, 6.525, 11.657], [1.499, 6.599, 3.623], [12.858, 3.166, 11.15], [4.161, 7.446, 10.175], [7.726, 0.699, 11.175], [9.518, 11.19, 9.627], [0.9, 10.204, 0.238], [9.297, 7.956, 9.912], [11.872, 3.305, 3.69], [10.662, 4.811, 0.916], [5.663, 4.881, 9.011], [1.957, 11.383, 11.972], [0.291, 0.929, 7.883], [4.802, 2.224, 5.995], [2.931, 10.694, 3.356], [4.522, 9.628, 7.464], [8.959, 8.78, 6.044], [7.311, 6.98, 12.163], [2.272, 1.157, 8.431], [1.112, 0.804, 2.468], [8.512, 4.961, 4.023], [7.19, 3.412, 0.88], [1.514, 6.608, 7.083], [2.511, 3.752, 2.585], [12.093, 6.26, 0.685], [10.799, 2.915, 7.695]]}}, "structure_relaxed_by_dft": {"cubic_cell_side_angstrom": 13.026, "positions_angstrom": {"As": [[4.184, 4.463, 3.709], [3.712, 0.664, 5.459], [1.575, 4.033, 12.285], [0.629, 5.887, 4.799], [7.406, 7.956, 4.784], [4.156, 9.738, 8.921], [0.312, 1.426, 4.303], [7.429, 10.582, 8.236], [11.083, 0.988, 11.997], [6.302, 7.001, 8.474], [12.063, 3.26, 1.515], [7.925, 10.862, 0.105]], "S": [[9.442, 3.843, 9.693], [6.181, 0.35, 9.744], [6.598, 1.699, 2.776], [3.383, 3.838, 5.768], [11.61, 6.919, 4.783], [5.454, 3.867, 0.558], [1.152, 6.222, 11.767], [5.378, 12.166, 5.334], [10.738, 5.125, 8.725], [4.499, 6.851, 7.077], [7.67, 3.834, 8.637], [12.179, 11.307, 0.911], [0.289, 1.172, 11.672], [5.694, 10.317, 0.027], [3.535, 4.167, 11.101], [9.594, 9.502, 2.714], [2.903, 1.907, 2.152], [7.256, 0.05, 12.872], [10.678, 1.521, 1.154], [8.231, 11.02, 2.387], [11.637, 12.926, 4.241], [10.957, 11.78, 12.32], [8.827, 10.476, 6.438], [4.613, 2.69, 11.955], [5.76, 8.577, 1.086], [1.954, 9.234, 9.334], [8.395, 7.033, 12.625], [2.86, 12.664, 7.347], [1.444, 10.987, 10.26], [8.327, 2.882, 5.449], [7.154, 12.857, 8.044], [2.17, 9.902, 4.423], [4.958, 11.335, 3.409], [3.489, 6.669, 3.761], [12.155, 7.935, 6.539], [0.225, 10.018, 3.944], [9.884, 9.03, 10.203], [8.328, 1.612, 3.795], [8.648, 7.7, 2.883], [12.326, 11.321, 5.296], [7.035, 5.78, 5.17], [0.2, 3.332, 7.211], [12.16, 6.439, 11.95], [1.645, 6.769, 2.889], [0.244, 3.024, 10.75], [5.101, 8.078, 10.096], [7.747, 0.831, 11.076], [8.857, 10.804, 10.029], [0.449, 9.901, 0.191], [8.713, 7.399, 10.59], [11.942, 3.168, 3.775], [10.514, 4.951, 1.376], [6.241, 4.978, 9.564], [1.994, 10.861, 12.247], [0.028, 1.304, 7.904], [4.758, 2.44, 6.392], [2.992, 11.423, 3.126], [4.526, 8.875, 6.813], [9.058, 8.442, 6.312], [6.365, 7.004, 12.932], [1.978, 1.072, 8.496], [1.058, 1.033, 2.169], [8.886, 4.746, 4.894], [7.147, 3.1, 1.199], [1.171, 7.424, 6.398], [2.451, 3.945, 2.337], [11.702, 6.564, 0.957], [11.375, 4.087, 7.03]]}}, "run_times": ["a learned potential's quench at 0.5 K/ps in LAMMPS, 4 melts to a run, 4 runs (400 atoms): 6,266 to 6,352 s each on 4 vCPUs (AMD EPYC).", "a learned potential's quench of 6 small cells in LAMMPS (80 atoms): 259 s on 4 vCPUs (AMD EPYC).", "r²SCAN-D3 relaxation, 6 runs (80 atoms): 157 to 695 s each on 16 vCPUs (AMD EPYC, Intel Xeon).", "r²SCAN-D3 single point, 6 runs (80 atoms): 7 to 12 s each on 16 vCPUs (AMD EPYC).", "HSE06 single point, 6 runs (80 atoms): 15 to 25 s each on 16 vCPUs (AMD EPYC, Intel Xeon)."]}